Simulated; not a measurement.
{"formula": "ZrNi4", "space_group": "C2/m", "property": "magnetic ground state among collinear orders", "method": {"name": "r²SCAN", "program": "dft", "known_error": "On metals of V to Ni other than oxides and halides in our tests, it told rightly whether a magnet has a net moment or is an antiferromagnet in 82 of 96, made strong magnets' net moments 14% too large on average, and gave moments to 13 of 22 that have no magnetic order. Its competing phases and elements may have used any of our builds. Put on one zero, their energies agreed within 0.13 meV per atom in nine of ten, but about one magnetic run in fifty ended in another state."}, "notes": ["The moments are spins alone, and a site's is that within a sphere whose radius is about 0.4 of its atom's shortest bond.", "A label such as Zr1 counts that element's sites, in the structure's order.", "Moments that are too large can reverse the polarisation's sign, as they do in iron.", "In our tests r²SCAN made most magnetic metals' net moments too large, a few by over half. A weak moment can be several times too large, and even a large one may not be real."], "caution": "Some of these results are doubtful; see the notes after them.", "values": {"magnetic_order": "ferromagnetic", "kind_of_order_is_decided_in_this_method": false, "net_moment_μB_per_formula_unit": 0.63, "magnetisation_T": 0.12, "site_moments_μB": {"Zr1": -0.05, "Zr2": -0.06, "Ni1": 0.18, "Ni2": 0.22, "Ni3": 0.18, "Ni4": 0.24}, "spin_polarisation_at_fermi_level_percent": -40, "list_of_orders": [{"order": "parallel spins", "energy_meV_per_magnetic_atom": 0}, {"order": "spins opposed in all of the Ni4–Ni4 pairs at 5.95 Å (0.2 μB on only 2/3 of the Ni)", "energy_meV_per_magnetic_atom": 1.1}, {"order": "no moments", "energy_meV_per_magnetic_atom": 2.6}]}, "structure": {"cell": {"a": 4.681, "b": 8.153, "c": 10.006, "beta": 99.81}, "sites": [["Zr", "2a", 0, 0, 0], ["Zr", "4i", 0.1334, 0, 0.3541], ["Ni", "4g", 0, 0.3332, 0], ["Ni", "4i", 0.4286, 0, 0.8006], ["Ni", "8j", 0.1478, 0.3349, 0.4071], ["Ni", "8j", 0.1771, 0.2493, 0.8001]], "relaxed_in": "r²SCAN", "starting_structure": "a guess, made by putting other elements into another crystal's structure, and relaxing or resizing it with learned potentials"}, "ground_state": {"method": "r²SCAN", "program": "dft", "energy_above_hull_meV_per_atom": 2}, "notes_on_the_results": {"notes": ["By their coarse meshes of k-points, the list's energies can be several meV off.", "The polarisation is averaged over about 0.1 eV, and is negative since it favours the minority spin.", "The magnetic order is undecided, since the lowest states are too close to rank with confidence. One of them has opposed spins and no net moment, and the values are for another. DFT often gives a metal weak moments that the real one lacks, so this one's may not be real.", "This is the lowest state found from 11 collinear starts. The list's distances and energies, per Ni, are from rougher runs with fewer k-points, on the structure relaxed from parallel spins. With the two compared states relaxed and with the full k-points, the best other state lies 1.0 meV per Ni higher."]}}